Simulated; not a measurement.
{"material": "P4/mbm Mo₃B₂(201) on Pm-3m SrZrO₃(110)", "family": "metals on semiconductors and insulators", "design": {"substrate": "SrZrO3 Pm-3m", "film": "Mo3B2", "fit": 1}, "method": "One abrupt interface between two stoichiometric slabs in vacuum, at 0 K, with the film strained to the substrate. Indices are on the axes of each space group's standard setting. Each crystal was relaxed beforehand in r²SCAN+rVV10 in VASP. The learned potential PET-MAD ranked its faces and endings, and with D3 chose the arrangement, and but for magnetic metals and some other magnets set the film's thinning and inner displacements and each slab's far face, which DFT holds as they are. r²SCAN+rVV10 in our DFT code (PAW, 480 eV, dipole correction) relaxed up to 6 Å on each side of the interface, and the same atoms of each slab alone, for up to three pairs of endings. The values are those of the pair with the highest work of separation less the cost of its two cuts, which is the potential's less what the bare slabs gain in DFT. Band edges are those of the unstrained bulk crystals in HSE06, plus any spin–orbit shift from r²SCAN in VASP, lined up by the atoms' potentials in each slab's middle, and followed to the interface along any field there.", "check_against_measurements": {"summary": "The barriers were compared with published measurements on 249 pairs, whatever face was measured and with a pair's two barriers related by its measured gap, and were 0.45 eV off for electrons and 0.53 for holes (root mean square), with the largest misses on wide gaps. Their differences between two substrates under one metal beat predicting none, though for electrons only narrowly without the gaps of over 5 eV, but those between two metals on one substrate didn't: they were 0.44 eV off against 0.38, though 70% of those measured at 0.2 eV or more had the right sign. The works were compared with those of 62 pairs, mostly from liquid drops on ceramics or glass and then raised by 28% (the median by which the solid metals' calculated surface energies exceed their liquids' measured surface tensions), and were 0.76 J/m² too high on average, most of all on nitrides, SiC and diamond, and their differences were worse than predicting none (1.04 against 0.54 J/m²). The dipole is unchecked. Where two metals' barriers were calculated to differ by 0.65 eV or more, the measured difference was typically a third of that, so a ranking of metals is the calculation's, and may not hold in real contacts. The 25 electron barriers that were calculated at 0.6 eV or less, with 1.5 eV or more for holes, were 0.5 eV too low on average. About a fifth of the library was added after this comparison: most of its magnets, ordered alloys and semimetals, every crystal of over 24 atoms, and those with Pr, Nd or a noble gas. Eleven electron barriers with those metals, seven of them Cr's, were then 0.77 eV off, or 0.43 without Cr on BN, which was 2.2 eV too low. Three more were stopped unfinished.", "properties": {"electron barrier": {"bar": "missed, with an error in a change of substrate of 0.63 eV, against a bar of 0.40 and 1.31 for predicting no change", "least_change_taken_as_resolved": "0.65 eV"}, "hole barrier": {"bar": "missed, with an error in a change of substrate of 0.80 eV, against a bar of 0.40 and 1.71 for predicting no change", "least_change_taken_as_resolved": "0.8 eV"}}, "failed": {"a barrier's change between two metals on one substrate": "an error of 0.44 eV, against a bar of 0.40 and 0.38 for predicting no change", "work of separation": "an error in a change of 1.04 J/m², against a bar of 0.45 and 0.54 for predicting no change"}}, "known_limit": "Against measurements of liquid metals on crystals with a gap, this method's works of separation did worse than predicting no change. They are those of ideal, clean faces, and can be many times the measured ones, above all on diamond, SiC and nitrides.", "warnings": ["Nothing tests how far the two crystals would react in time, or whether this interface could be grown. Other faces, endings or oxygen contents can give very different values."], "caution": "Some of these results are doubtful; see the notes after them.", "substrate": {"formula": "SrZrO3", "space_group": "Pm-3m", "lattice_lengths_A": [4.14, 4.14, 4.14], "face": "(110)", "cells_in_the_ending": 1, "outer_planes_before_relaxing": "O, SrZrO at 1.5 Å, O₂ at 2.9 Å (the cut goes through a plane of O₂, and leaves it partly filled, with O)", "on_the_relaxed_bare_face": "each element's outermost atom lies at a depth of 0.0 Å for O, 0.9 Å for Sr and 0.9 Å for Zr", "hse06_gap_eV": 4.85, "r2scan_rvv10_gap_without_spin_orbit_coupling_eV": 3.9, "spin_orbit_coupling_included": true, "bare_ionisation_energy_eV": 7.04, "bare_electron_affinity_eV": 2.19}, "film": {"formula": "Mo3B2", "space_group": "P4/mbm", "lattice_lengths_A": [6.01, 6.01, 3.142], "face": "(201)", "cells_in_the_ending": 1, "outer_planes_before_relaxing": "Mo₂B₂, Mo₂ at 0.5 Å, Mo₂B₂ at 0.9 Å, Mo₂B₂ at 2.2 Å", "on_the_relaxed_bare_face": "each element's outermost atom lies at a depth of 0.0 Å for B and 0.3 Å for Mo", "note": "The lattice lengths are the unstrained crystal's, and the bare levels the strained film's.", "bare_work_function_eV": 4.85}, "fit": "1 cell of Mo₃B₂(201) on 2 of SrZrO₃(110), with [010] along [1-10], in 48.5 Å² and 130 atoms; the film is strained by −2.6% and −4.8% in the plane and +2.3% along its normal", "values": {"electron_barrier_eV": 0.91, "hole_barrier_eV": 3.93, "work_of_separation_J_per_m2": 2.17, "shortest_distance_across_A": 2.11, "interface_dipole_eV": 1.75}, "standard_errors": {}, "definitions": {"electron_barrier_eV": "The substrate's conduction edge less the Fermi level.", "hole_barrier_eV": "The Fermi level less the substrate's valence edge.", "work_of_separation_J_per_m2": "The energy to part the interface into two relaxed slabs, with the film still strained.", "shortest_distance_across_A": "The shortest distance between an atom of the substrate and one of the film.", "interface_dipole_eV": "How far joining raises the film's levels against the substrate's, from where a common vacuum level puts them."}, "search": ["the learned potential PET-MAD, with D3's dispersion, relaxed 32 placings, and has a work of separation of 2.19 J/m² for this one", "SrZrO₃ ends, before relaxing and in one cell of its face, in O, SrZrO at 1.5 Å, O₂ at 2.9 Å (the cut goes through a plane of O₂, and leaves it partly filled, with O)", "Mo₃B₂ ends, before relaxing and in one cell of its face, in Mo₂B₂, Mo₂ at 0.5 Å, Mo₂B₂ at 0.9 Å, Mo₂B₂ at 2.2 Å"], "other_endings": [], "bonding": "shortest distance across 2.11 Å (Mo–O, the film's atom first); contacts within 1.17 times their covalent radii and 0.7 Å of both atoms' shortest: Mo–O 12.4 per nm² at 2.11–2.25 Å, B–Sr 4.1 per nm² at 2.71–3.04 Å, B–Zr 2.1 per nm² at 3.03 Å, Mo–Zr 2.1 per nm² at 3.03 Å", "structure": {"cell_A": [[0.0, 5.855, 0.0], [-8.28, 0.0, 0.0], [0.0, 0.0, 46.08]], "symbols": "O Sr Zr O O O Sr Zr O O O Sr Zr O O O Sr Zr O O O Sr Zr O O O Sr Zr O O O Sr Zr O O O Sr Zr O O O Sr Zr O O O Sr Zr O O O Sr Zr O O O Sr Zr O O O Sr Zr O O O Sr Zr O O B B Mo Mo Mo Mo Mo Mo B B B B Mo Mo Mo Mo Mo Mo B B B B Mo Mo Mo Mo Mo Mo B B B B Mo Mo Mo Mo Mo Mo B B B B Mo Mo Mo Mo Mo Mo B B B B Mo Mo Mo Mo Mo Mo B B", "substrate_atoms": 70, "positions_from_the_learned_potential_A": [[-2.07, 4.83, 6.75], [-4.14, 0.12, 7.61], [-2.07, 3.13, 7.66], [-4.14, 2.68, 7.46], [-2.07, 1.16, 8.82], [-2.07, 4.01, 9.42], [-4.14, 3.08, 10.71], [-2.07, 0.03, 10.5], [-4.14, 5.76, 10.54], [-2.07, 4.39, 12.02], [-2.07, 1.46, 12.02], [-4.14, 0.0, 13.48], [-2.07, 2.93, 13.48], [-4.14, 2.93, 13.48], [-2.07, 1.46, 14.95], [-2.07, 4.39, 14.95], [-4.14, 2.93, 16.41], [-2.07, 0.0, 16.41], [-4.14, 0.0, 16.41], [-2.07, 4.39, 17.87], [-2.07, 1.46, 17.87], [-4.14, 0.0, 19.34], [-2.07, 2.93, 19.34], [-4.14, 2.93, 19.34], [-2.07, 1.46, 20.8], [-2.07, 4.39, 20.8], [-4.18, 3.0, 22.12], [-2.03, 5.83, 22.24], [-4.14, 5.76, 22.3], [-1.76, 4.29, 23.67], [-1.97, 1.31, 23.89], [-4.13, 0.04, 24.81], [-2.14, 2.9, 25.22], [-4.15, 3.0, 24.58], [-2.73, 4.59, 26.44], [-6.21, 4.83, 6.75], [-8.28, 0.12, 7.61], [-6.21, 3.13, 7.66], [-8.28, 2.68, 7.46], [-6.21, 1.16, 8.82], [-6.21, 4.01, 9.42], [-0.0, 3.08, 10.71], [-6.21, 0.03, 10.5], [-8.28, 5.76, 10.54], [-6.21, 4.39, 12.02], [-6.21, 1.46, 12.02], [0.0, 0.0, 13.48], [-6.21, 2.93, 13.48], [0.0, 2.93, 13.48], [-6.21, 1.46, 14.95], [-6.21, 4.39, 14.95], [0.0, 2.93, 16.41], [-6.21, 0.0, 16.41], [0.0, 0.0, 16.41], [-6.21, 4.39, 17.87], [-6.21, 1.46, 17.87], [0.0, 0.0, 19.34], [-6.21, 2.93, 19.34], [0.0, 2.93, 19.34], [-6.21, 1.46, 20.8], [-6.21, 4.39, 20.8], [-8.26, 2.9, 22.2], [-6.25, 5.85, 22.25], [-0.0, 0.15, 22.09], [-6.54, 4.27, 23.62], [-6.32, 1.37, 23.85], [-8.2, 5.76, 24.87], [-6.1, 2.97, 25.27], [-0.02, 2.97, 25.52], [-5.79, 4.85, 26.32], [-2.09, 2.91, 39.33], [-6.23, 4.48, 39.33], [-4.02, 4.04, 39.06], [-8.16, 3.36, 39.06], [-5.87, 2.25, 38.88], [-1.73, 5.15, 38.88], [-7.59, 0.26, 38.48], [-3.46, 1.28, 38.48], [-1.22, 1.57, 38.65], [-5.36, 5.83, 38.66], [-4.32, 2.87, 37.15], [-0.18, 4.53, 37.15], [-6.21, 4.13, 36.98], [-2.07, 3.27, 36.98], [-8.01, 2.24, 36.71], [-3.87, 5.16, 36.71], [-1.51, 0.33, 36.35], [-5.65, 1.22, 36.34], [-3.42, 1.58, 36.2], [-7.56, 5.82, 36.2], [-6.49, 2.88, 34.96], [-2.35, 4.52, 34.96], [-0.12, 4.15, 34.81], [-4.26, 3.25, 34.8], [-1.9, 2.23, 34.46], [-6.04, 5.16, 34.46], [-3.68, 0.32, 34.12], [-7.82, 1.22, 34.12], [-5.6, 1.58, 33.97], [-1.46, 5.82, 33.97], [-0.37, 2.89, 32.75], [-4.51, 4.51, 32.75], [-2.29, 4.15, 32.6], [-6.43, 3.25, 32.6], [-4.08, 2.23, 32.25], [-8.21, 5.16, 32.27], [-5.85, 0.33, 31.92], [-1.72, 1.22, 31.91], [-7.77, 1.6, 31.77], [-3.63, 5.81, 31.76], [-2.54, 2.89, 30.53], [-6.69, 4.51, 30.55], [-4.46, 4.15, 30.37], [-0.32, 3.26, 30.34], [-6.25, 2.24, 30.01], [-2.1, 5.17, 30.05], [-8.04, 0.35, 29.77], [-3.87, 1.21, 29.68], [-1.63, 1.61, 29.56], [-5.79, 5.81, 29.58], [-4.75, 2.83, 28.2], [-0.56, 4.51, 28.29], [-6.62, 4.2, 28.25], [-2.48, 3.22, 28.21], [-0.11, 2.28, 27.56], [-4.24, 5.11, 27.84], [-1.95, 0.41, 27.65], [-6.08, 1.07, 27.61], [-3.89, 1.58, 27.32], [-8.07, 0.01, 27.57]], "relaxed_positions_A": [[-2.07, 4.83, 6.75], [-4.14, 0.12, 7.61], [-2.07, 3.13, 7.66], [-4.14, 2.68, 7.46], [-2.07, 1.16, 8.82], [-2.07, 4.01, 9.42], [-4.14, 3.08, 10.71], [-2.07, 0.03, 10.5], [-4.14, 5.76, 10.54], [-2.07, 4.39, 12.02], [-2.07, 1.46, 12.02], [-4.14, 0.0, 13.48], [-2.07, 2.93, 13.48], [-4.14, 2.93, 13.48], [-2.07, 1.46, 14.95], [-2.07, 4.39, 14.95], [-4.14, 2.93, 16.41], [-2.07, 0.0, 16.41], [-4.14, 0.0, 16.41], [-2.07, 4.39, 17.87], [-2.07, 1.46, 17.87], [-4.14, 0.0, 19.34], [-2.07, 2.93, 19.34], [-4.14, 2.93, 19.34], [-2.07, 1.46, 20.8], [-2.07, 4.39, 20.8], [-4.17, 2.98, 22.14], [-2.03, 5.83, 22.26], [-4.14, 5.82, 22.31], [-1.81, 4.27, 23.66], [-1.89, 1.32, 23.89], [-4.15, 0.1, 24.83], [-2.17, 2.91, 25.24], [-4.14, 2.84, 24.59], [-2.71, 4.66, 26.46], [-6.21, 4.83, 6.75], [-8.28, 0.12, 7.61], [-6.21, 3.13, 7.66], [-8.28, 2.68, 7.46], [-6.21, 1.16, 8.82], [-6.21, 4.01, 9.42], [-0.0, 3.08, 10.71], [-6.21, 0.03, 10.5], [-8.28, 5.76, 10.54], [-6.21, 4.39, 12.02], [-6.21, 1.46, 12.02], [0.0, 0.0, 13.48], [-6.21, 2.93, 13.48], [0.0, 2.93, 13.48], [-6.21, 1.46, 14.95], [-6.21, 4.39, 14.95], [0.0, 2.93, 16.41], [-6.21, 0.0, 16.41], [0.0, 0.0, 16.41], [-6.21, 4.39, 17.87], [-6.21, 1.46, 17.87], [0.0, 0.0, 19.34], [-6.21, 2.93, 19.34], [0.0, 2.93, 19.34], [-6.21, 1.46, 20.8], [-6.21, 4.39, 20.8], [-8.29, 2.86, 22.28], [-6.25, 5.84, 22.26], [-0.0, 0.1, 22.06], [-6.5, 4.21, 23.58], [-6.37, 1.29, 23.89], [-8.21, 5.67, 24.92], [-6.11, 2.96, 25.26], [-0.03, 3.05, 25.49], [-5.71, 4.71, 26.27], [-2.1, 3.04, 39.41], [-6.24, 4.61, 39.41], [-4.03, 4.17, 39.15], [-8.17, 3.48, 39.15], [-5.87, 2.38, 38.97], [-1.73, 5.27, 38.97], [-7.6, 0.39, 38.57], [-3.46, 1.41, 38.57], [-1.22, 1.7, 38.74], [-5.36, 5.95, 38.75], [-4.32, 3.0, 37.23], [-0.18, 4.65, 37.24], [-6.21, 4.25, 37.06], [-2.07, 3.4, 37.06], [-8.01, 2.36, 36.8], [-3.87, 5.29, 36.8], [-1.51, 0.45, 36.43], [-5.65, 1.34, 36.43], [-3.43, 1.7, 36.29], [-7.56, 5.94, 36.29], [-6.49, 3.01, 35.05], [-2.35, 4.64, 35.05], [-0.12, 4.28, 34.89], [-4.26, 3.37, 34.89], [-1.9, 2.36, 34.55], [-6.04, 5.29, 34.55], [-3.68, 0.45, 34.21], [-7.82, 1.35, 34.21], [-5.6, 1.71, 34.06], [-1.46, 5.94, 34.06], [-0.38, 3.02, 32.84], [-4.51, 4.63, 32.84], [-2.29, 4.28, 32.68], [-6.43, 3.38, 32.68], [-4.07, 2.36, 32.34], [-8.22, 5.29, 32.34], [-5.85, 0.46, 31.99], [-1.72, 1.34, 32.0], [-7.76, 1.72, 31.85], [-3.62, 5.93, 31.85], [-2.54, 3.0, 30.61], [-6.69, 4.64, 30.61], [-4.46, 4.27, 30.42], [-0.3, 3.37, 30.38], [-6.23, 2.37, 30.11], [-2.08, 5.28, 30.13], [-8.04, 0.48, 29.82], [-3.86, 1.33, 29.77], [-1.63, 1.74, 29.63], [-5.77, 5.93, 29.68], [-4.72, 2.97, 28.32], [-0.55, 4.64, 28.3], [-6.6, 4.33, 28.27], [-2.47, 3.37, 28.25], [-0.09, 2.38, 27.49], [-4.25, 5.22, 27.85], [-1.95, 0.53, 27.69], [-6.09, 1.28, 27.78], [-3.91, 1.7, 27.41], [-8.03, 0.14, 27.6]], "largest_force_eV_per_A": 0.05}, "notes_on_the_results": {"warnings": ["SrZrO₃'s bare levels, and so the dipole, are those of its partly filled plane, and may be far from a real surface's. So may the line-up, where the crystals hardly bond."]}, "run_times": ["structure search with the learned potential PET-MAD and D3 (130 atoms): 341 s on 16 vCPUs (AMD EPYC).", "r²SCAN+rVV10 potentials and edges of a bulk crystal in our DFT code (5 atoms): 4 s on 16 vCPUs (AMD EPYC).", "HSE06 band edges of a bulk crystal in our DFT code (5 atoms): 7 s on 16 vCPUs (AMD EPYC).", "r²SCAN+rVV10 relaxation of a slab in our DFT code, 3 runs (60 to 130 atoms): 119 to 981 s each on 16 vCPUs (AMD EPYC, Intel Xeon).", "r²SCAN+rVV10 single point of a slab in our DFT code, 3 runs (60 to 130 atoms): 69 to 715 s each on 16 vCPUs (Intel Xeon)."]}